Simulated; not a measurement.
{"series": "Diffusion of Zn along the Σ9 (221)[1-10] symmetric tilt boundary of metals", "what_changes": "the host", "about": "These values are gathered from the members' own records, and the series may have further members that aren't given here. A pair of members is compared in the methods that have both. The methods disagree on it if two put it in opposite orders, each by more than any stated margin, and it's otherwise too close to tell if one is within that margin. Signs are counted likewise. A percentage is null where the mean size is within the margin. Agreement between methods doesn't show that they're right.", "quantities": [{"quantity": "activation energy in the easiest direction, in eV", "methods_and_checks": ["r²SCAN forms and saddles in the DFT code, from a learned potential's search, with the other methods as single points on those structures, scaled to their own lattices. They're at 0 K, with one defect in a small periodic cell. Each activation energy counts from the lowest state in its own cell, so a boundary that binds the mover can have a higher one than the crystal and still carry more. H, B, C, N and O were made to travel only as interstitials. This sort missed its lab check, of activation energies in metals. Differences between guests in one metal were off by 0.41 eV, or 148% of their measured size. Differences between metals' self-diffusion were off by 0.50 eV, or 54% of their measured size. Most guests' measurements are of the triple product, which includes segregation, and were compared with the route's top over the guest in the perfect crystal. The median of three of our higher-energy boundaries stood for a polycrystal. Each was taken in its easiest direction, though a real polycrystal needs the harder ones too."], "members": [{"member": "Al (fcc)", "r²SCAN": 0.79, "PBEsol": 0.64, "RPBE": 0.67}, {"member": "Cu (fcc)", "r²SCAN": 0.94, "PBEsol": 0.98, "RPBE": 0.78}, {"member": "Rh (fcc)", "r²SCAN": 1.94, "PBEsol": 2.06, "RPBE": 1.86}, {"member": "Ir (fcc)", "r²SCAN": 2.47, "PBEsol": 2.54, "RPBE": 2.4}], "agreement": {"margin": 0.05, "all methods": {"on_each_member's_sign": {"agree": 4, "disagree": 0}, "on_each_pair's_order": {"agree": 6, "disagree": 0}}, "PBEsol against r²SCAN": {"on_each_member's_sign": {"agree": 4, "disagree": 0}, "on_each_pair's_order": {"agree": 6, "disagree": 0}, "mean_difference": 0.02, "mean_absolute_difference_as_percent_of_the_mean_size": 6.2, "mean_absolute_difference_in_changes_between_members_as_percent_of_their_mean_size": 13.9}, "RPBE against r²SCAN": {"on_each_member's_sign": {"agree": 4, "disagree": 0}, "on_each_pair's_order": {"agree": 6, "disagree": 0}, "mean_difference": -0.108, "mean_absolute_difference_as_percent_of_the_mean_size": 7.0, "mean_absolute_difference_in_changes_between_members_as_percent_of_their_mean_size": 5.1}}}, {"quantity": "segregation energy of the lowest state, in eV (negative where it's bound)", "methods_and_checks": ["r²SCAN forms and saddles in the DFT code, from a learned potential's search, with the other methods as single points on those structures, scaled to their own lattices. They're at 0 K, with one defect in a small periodic cell. Each activation energy counts from the lowest state in its own cell, so a boundary that binds the mover can have a higher one than the crystal and still carry more. H, B, C, N and O were made to travel only as interstitials. This sort missed its lab check, of activation energies in metals. Differences between guests in one metal were off by 0.41 eV, or 148% of their measured size. Differences between metals' self-diffusion were off by 0.50 eV, or 54% of their measured size. Most guests' measurements are of the triple product, which includes segregation, and were compared with the route's top over the guest in the perfect crystal. The median of three of our higher-energy boundaries stood for a polycrystal. Each was taken in its easiest direction, though a real polycrystal needs the harder ones too."], "members": [{"member": "Al (fcc)", "r²SCAN": -0.15, "PBEsol": -0.14, "RPBE": -0.12}, {"member": "Cu (fcc)", "r²SCAN": -0.05, "PBEsol": -0.06, "RPBE": -0.05}, {"member": "Rh (fcc)", "r²SCAN": -0.1, "PBEsol": -0.12, "RPBE": -0.11}, {"member": "Ir (fcc)", "r²SCAN": -0.16, "PBEsol": -0.2, "RPBE": -0.18}], "agreement": {"margin": 0.05, "all methods": {"on_each_member's_sign": {"agree": 3, "disagree": 0, "too_close_to_tell": 1}, "on_each_pair's_order": {"agree": 3, "disagree": 0, "too_close_to_tell": 3}}, "PBEsol against r²SCAN": {"on_each_member's_sign": {"agree": 3, "disagree": 0, "too_close_to_tell": 1}, "on_each_pair's_order": {"agree": 3, "disagree": 0, "too_close_to_tell": 3}, "mean_difference": -0.015, "mean_absolute_difference_as_percent_of_the_mean_size": 17.4, "mean_absolute_difference_in_changes_between_members_as_percent_of_their_mean_size": 42.1}, "RPBE against r²SCAN": {"on_each_member's_sign": {"agree": 3, "disagree": 0, "too_close_to_tell": 1}, "on_each_pair's_order": {"agree": 3, "disagree": 0, "too_close_to_tell": 3}, "mean_difference": 0.0, "mean_absolute_difference_as_percent_of_the_mean_size": 13.0, "mean_absolute_difference_in_changes_between_members_as_percent_of_their_mean_size": 42.1}}}, {"quantity": "activation energy in the easiest direction less the perfect crystal's, in eV", "methods_and_checks": ["r²SCAN forms and saddles in the DFT code, from a learned potential's search, with the other methods as single points on those structures, scaled to their own lattices. They're at 0 K, with one defect in a small periodic cell. Each activation energy counts from the lowest state in its own cell, so a boundary that binds the mover can have a higher one than the crystal and still carry more. H, B, C, N and O were made to travel only as interstitials. This sort missed its lab check, of activation energies in metals. Differences between guests in one metal were off by 0.41 eV, or 148% of their measured size. Differences between metals' self-diffusion were off by 0.50 eV, or 54% of their measured size. Most guests' measurements are of the triple product, which includes segregation, and were compared with the route's top over the guest in the perfect crystal. The median of three of our higher-energy boundaries stood for a polycrystal. Each was taken in its easiest direction, though a real polycrystal needs the harder ones too."], "members": [{"member": "Al (fcc)", "r²SCAN": -0.61, "PBEsol": -0.65, "RPBE": -0.5}, {"member": "Cu (fcc)", "r²SCAN": -0.97, "PBEsol": -1.03, "RPBE": -0.86}, {"member": "Rh (fcc)", "r²SCAN": -1.54, "PBEsol": -1.76, "RPBE": -1.38}, {"member": "Ir (fcc)", "r²SCAN": -1.63, "PBEsol": -1.9, "RPBE": -1.47}], "agreement": {"margin": 0.05, "all methods": {"on_each_member's_sign": {"agree": 4, "disagree": 0}, "on_each_pair's_order": {"agree": 6, "disagree": 0}}, "PBEsol against r²SCAN": {"on_each_member's_sign": {"agree": 4, "disagree": 0}, "on_each_pair's_order": {"agree": 6, "disagree": 0}, "mean_difference": -0.148, "mean_absolute_difference_as_percent_of_the_mean_size": 12.4, "mean_absolute_difference_in_changes_between_members_as_percent_of_their_mean_size": 23.4}, "RPBE against r²SCAN": {"on_each_member's_sign": {"agree": 4, "disagree": 0}, "on_each_pair's_order": {"agree": 6, "disagree": 0}, "mean_difference": 0.135, "mean_absolute_difference_as_percent_of_the_mean_size": 11.4, "mean_absolute_difference_in_changes_between_members_as_percent_of_their_mean_size": 5.5}}}, {"quantity": "activation energy of that mover's dilute flux in the easiest direction less the perfect crystal's, in eV (with the segregation energy counted)", "methods_and_checks": ["r²SCAN forms and saddles in the DFT code, from a learned potential's search, with the other methods as single points on those structures, scaled to their own lattices. They're at 0 K, with one defect in a small periodic cell. Each activation energy counts from the lowest state in its own cell, so a boundary that binds the mover can have a higher one than the crystal and still carry more. H, B, C, N and O were made to travel only as interstitials. This sort missed its lab check, of activation energies in metals. Differences between guests in one metal were off by 0.41 eV, or 148% of their measured size. Differences between metals' self-diffusion were off by 0.50 eV, or 54% of their measured size. Most guests' measurements are of the triple product, which includes segregation, and were compared with the route's top over the guest in the perfect crystal. The median of three of our higher-energy boundaries stood for a polycrystal. Each was taken in its easiest direction, though a real polycrystal needs the harder ones too."], "members": [{"member": "Al (fcc)", "r²SCAN": -0.76, "PBEsol": -0.79, "RPBE": -0.62}, {"member": "Cu (fcc)", "r²SCAN": -1.02, "PBEsol": -1.09, "RPBE": -0.91}, {"member": "Rh (fcc)", "r²SCAN": -1.64, "PBEsol": -1.88, "RPBE": -1.49}, {"member": "Ir (fcc)", "r²SCAN": -1.79, "PBEsol": -2.1, "RPBE": -1.65}], "agreement": {"margin": 0.05, "all methods": {"on_each_member's_sign": {"agree": 4, "disagree": 0}, "on_each_pair's_order": {"agree": 6, "disagree": 0}}, "PBEsol against r²SCAN": {"on_each_member's_sign": {"agree": 4, "disagree": 0}, "on_each_pair's_order": {"agree": 6, "disagree": 0}, "mean_difference": -0.163, "mean_absolute_difference_as_percent_of_the_mean_size": 12.5, "mean_absolute_difference_in_changes_between_members_as_percent_of_their_mean_size": 27.2}, "RPBE against r²SCAN": {"on_each_member's_sign": {"agree": 4, "disagree": 0}, "on_each_pair's_order": {"agree": 6, "disagree": 0}, "mean_difference": 0.135, "mean_absolute_difference_as_percent_of_the_mean_size": 10.4, "mean_absolute_difference_in_changes_between_members_as_percent_of_their_mean_size": 3.2}}}]}